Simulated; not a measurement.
{"formula": "BiTi2Se6", "space_group": "C2/m", "property": "plasma frequency and Fermi velocity", "method": {"name": "r²SCAN+rVV10", "program": "The DFT code and BoltzTraP2 26.3.1", "known_error": "In our tests on 28 metals, its plasma frequencies missed the measured ones by 13% in the median and were mostly too high, most of all in the magnets Fe and FeSn, at 1.7 and 2.6 times the measured."}, "notes": ["BoltzTraP2 interpolated the bands from 2018 irreducible k-points. The sums over the Fermi surface are at 300 K, without spin–orbit coupling. The plasma frequency is Drude's, unscreened. All electrons are taken to have one mean free path λ, which isn't calculated. Correlations that make electrons heavier are left out."], "structure": {"cell": {"a": 16.685, "b": 3.646, "c": 7.466, "beta": 102.12}, "sites": [["Ti", "4i", 0.3283, 0, 0.6549], ["Bi", "2a", 0, 0, 0], ["Se", "4i", 0.1757, 0, 0.1073], ["Se", "4i", 0.1717, 0, 0.5897], ["Se", "4i", 0.4853, 0, 0.7022]], "relaxed_in": "r²SCAN+rVV10", "starting_structure": "a guess, made by putting other elements into a known structure and scaling its cell"}, "values": {"plasma_frequency_eV": 2.07, "rms_fermi_velocity_1e5_m_per_s": 3.47, "resistivity_times_mean_free_path_1e-16_ohm_m2": 42.8, "lowest_plasma_frequency_eV": 1.13, "highest_plasma_frequency_eV": 3.06, "resistivity_times_mean_free_path_along_best_axis_1e-16_ohm_m2": 21.4, "resistivity_times_mean_free_path_along_worst_axis_1e-16_ohm_m2": 105}, "ground_state": {"method": "r²SCAN+rVV10", "program": "dft", "energy_above_hull_meV_per_atom": 92, "magnetic_order": "none"}, "notes_on_the_results": {"notes": ["The plasma frequency is 3.06 eV along b, 1.51 at 2° from the normal to the ab plane and 1.13 at 2° from a, with a root mean square of 2.07. On their own k-mesh, these sums have 0.34 states per eV and atom at the Fermi level.", "The resistivity times λ is 21.4 × 10⁻¹⁶ Ω m² along b, 72.4 at 3° from the normal to the ab plane and 105 at 3° from a, with a harmonic mean of 42.8."]}, "run_times": {"this_property": ["r²SCAN+rVV10 single point with band energies, 8 runs (9 atoms, 240 k-points): from 12 s (bands at 112 k-points) to 30 s (bands at 791 k-points) on 16 vCPUs (AMD EPYC), summing to 2.7 min.", "BoltzTraP2, band interpolation and Boltzmann transport, 4 runs (9 atoms, 4 bands): from 2 s (112 irreducible k-points) to 16 s (2,018 irreducible k-points) on 4 vCPUs (AMD EPYC), summing to 25 s.", "Together these used 45 vCPU-minutes."]}}